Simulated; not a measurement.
{"material": "amorphous Sb₂₀Se₈₀", "family": "chalcogenide glasses", "design": {"Ge": 0, "As": 0, "Sb": 20, "Si": 0, "Ga": 0, "chalcogens": {"Se": 100}}, "nominal_atomic_percent": {"Sb": 20, "Se": 80.0}, "method": "One small cell of this glass. Two learned potentials were used, both NEPs fitted to r²SCAN-D3. The second is the first, fitted further with 1,739 structures of Sb with S, Se or Te. The second quenched this cell from the melt, at the density of its own larger glasses. The first's quench, which is also among the runs, only gave the glass's own record its density. r²SCAN-D3 in the DFT code relaxed the atoms without spin, with the volume held, and HSE06 was run on the result. A gap lies between a cell's highest filled and lowest empty levels at Γ. The gap without tail states leaves about four orbitals per hundred atoms out of each band. The formation energy is from the elements' crystals, with no correction. The quench is many orders of magnitude faster than any real melt's, and the glass has no hydrogen or pores, so a deposited film may be denser or lighter. This composition may crystallise or unmix when it is really melted. The potentials' structures are approximate, which can leave the gaps a little too narrow, and the second's haven't been compared with measurements. No glass with Sb and without Ge was compared with measurements.", "check_against_measurements": "None of these values has been checked against measurements.", "atoms_in_the_cell": {"Sb": 16, "Se": 64}, "shows_crystalline_order": false, "formation_energy_ev_per_atom": -0.049, "r2scan_gap_ev": null, "r2scan_gap_without_tail_states_ev": 1.573, "hse06_gap_ev": null, "hse06_gap_without_tail_states_ev": 2.109, "relaxation": {"converged": true, "largest_force_left_ev_per_angstrom": 0.029}, "structure_from_the_learned_potential": {"cubic_cell_side_angstrom": 13.615, "positions_angstrom": {"Sb": [[5.457, 12.097, 4.112], [8.337, 6.879, 3.63], [11.036, 4.148, 9.271], [3.856, 3.555, 12.424], [2.051, 11.295, 4.511], [1.903, 3.824, 7.849], [13.07, 4.51, 4.719], [12.269, 11.568, 0.718], [4.122, 0.095, 0.732], [12.599, 8.104, 11.0], [5.11, 4.472, 2.819], [7.24, 1.761, 13.176], [12.588, 1.021, 12.473], [9.346, 0.619, 6.237], [10.919, 11.565, 4.469], [2.163, 0.412, 9.927]], "Se": [[11.056, 6.412, 12.21], [1.097, 2.781, 10.137], [8.018, 6.701, 1.032], [0.114, 8.268, 4.355], [5.523, 8.712, 12.61], [3.248, 3.637, 4.516], [4.406, 5.631, 9.711], [9.361, 8.544, 0.471], [11.059, 6.861, 6.351], [6.921, 12.642, 8.933], [11.236, 4.616, 1.613], [10.189, 3.082, 5.545], [8.519, 12.808, 10.626], [13.569, 7.179, 1.119], [10.101, 0.72, 9.668], [1.435, 13.33, 7.515], [4.917, 10.544, 2.03], [1.923, 5.526, 4.789], [10.711, 9.878, 11.252], [3.241, 13.522, 3.754], [8.592, 3.406, 3.834], [2.603, 10.187, 2.184], [6.31, 0.978, 1.876], [3.789, 6.463, 1.749], [4.423, 1.42, 9.033], [12.501, 8.755, 6.296], [6.53, 4.109, 7.66], [2.619, 10.386, 11.041], [0.661, 12.8, 13.211], [4.895, 10.715, 11.597], [2.815, 5.855, 13.335], [10.786, 10.426, 8.963], [7.832, 11.38, 7.162], [5.603, 7.601, 9.167], [13.248, 3.057, 6.844], [7.583, 2.773, 9.316], [6.297, 2.456, 5.995], [4.417, 1.172, 6.69], [10.662, 13.56, 0.236], [12.124, 8.312, 2.607], [12.166, 13.357, 10.2], [6.983, 7.783, 11.027], [2.839, 2.365, 0.892], [9.198, 13.38, 3.765], [13.601, 2.393, 3.278], [8.297, 10.344, 1.569], [4.229, 10.552, 5.771], [8.037, 9.542, 3.762], [1.044, 6.245, 8.384], [5.904, 6.436, 4.354], [8.788, 4.331, 10.593], [2.701, 10.019, 8.717], [10.743, 6.7, 8.685], [12.399, 4.626, 11.447], [2.325, 6.545, 10.329], [5.215, 0.656, 11.958], [11.652, 13.073, 6.441], [8.756, 9.5, 8.218], [0.732, 11.131, 8.026], [12.945, 12.45, 3.08], [13.248, 3.417, 1.218], [9.732, 2.826, 1.838], [0.421, 8.832, 13.143], [6.251, 4.18, 13.221]]}}, "structure_relaxed_by_dft": {"cubic_cell_side_angstrom": 13.615, "positions_angstrom": {"Sb": [[5.232, 11.5, 4.214], [8.648, 6.67, 3.647], [10.6, 4.188, 8.98], [3.898, 3.806, 12.923], [1.715, 11.196, 4.105], [1.872, 3.634, 7.935], [13.208, 4.591, 4.681], [11.744, 11.341, 0.189], [4.006, 0.207, 1.162], [12.632, 8.179, 10.817], [5.207, 4.264, 3.173], [7.181, 1.671, 13.437], [11.366, 0.983, 12.379], [10.186, 0.734, 6.325], [11.399, 11.71, 4.219], [2.703, 0.377, 9.9]], "Se": [[11.481, 6.212, 12.02], [1.268, 2.523, 10.244], [8.1, 6.747, 1.065], [0.306, 8.304, 4.389], [5.567, 8.948, 12.536], [3.508, 3.818, 5.176], [4.533, 5.59, 10.209], [9.627, 8.473, 0.648], [11.099, 7.086, 6.205], [6.455, 11.244, 8.879], [11.158, 4.338, 1.22], [10.177, 3.277, 5.373], [7.829, 11.926, 10.703], [13.284, 7.284, 1.139], [8.19, 0.592, 10.14], [2.254, 13.407, 7.42], [4.762, 10.582, 1.796], [1.997, 5.592, 4.858], [10.596, 9.824, 10.869], [3.373, 13.32, 4.068], [8.662, 3.135, 3.598], [2.402, 10.462, 1.687], [6.365, 0.671, 2.135], [4.384, 6.487, 2.183], [5.04, 1.316, 9.22], [12.838, 8.787, 6.376], [6.761, 4.426, 7.573], [2.421, 10.321, 11.124], [13.21, 12.771, 12.186], [4.616, 10.939, 11.682], [2.984, 6.035, 0.296], [11.129, 10.868, 8.809], [7.857, 11.777, 7.098], [5.741, 7.355, 9.223], [13.092, 3.29, 6.958], [7.07, 3.712, 9.838], [7.101, 2.372, 6.516], [5.125, 1.114, 6.832], [9.67, 12.938, 13.406], [12.015, 8.394, 2.734], [10.52, 0.793, 9.867], [7.089, 8.131, 10.984], [3.102, 2.692, 1.531], [9.254, 13.226, 4.189], [13.5, 2.384, 3.376], [8.5, 10.213, 1.774], [3.57, 9.874, 5.337], [8.617, 9.345, 3.969], [1.519, 6.196, 8.373], [6.352, 6.232, 4.683], [8.863, 4.966, 10.76], [2.334, 9.877, 8.797], [10.28, 6.741, 8.361], [12.473, 4.463, 10.806], [2.364, 6.44, 10.555], [5.052, 0.731, 12.306], [12.555, 13.386, 5.839], [9.592, 10.157, 7.18], [0.901, 11.535, 7.989], [12.754, 12.668, 2.198], [13.35, 3.43, 1.279], [9.885, 2.418, 1.733], [0.344, 8.821, 13.091], [6.403, 4.17, 13.527]]}}, "notes_on_the_results": {"why_null": "Values of r2scan_gap_ev and hse06_gap_ev that aren't known to be sound are left out."}, "run_times": ["the first learned potential's quench at 0.5 K/ps in LAMMPS, 4 melts to a run, 4 runs (400 atoms): 4,648 to 4,683 s each on 4 vCPUs (Intel Xeon).", "the second learned potential's quench at 0.5 K/ps in LAMMPS, 16 melts to a run: 5,856 s on 16 vCPUs (AMD EPYC).", "the second learned potential's quench of small cells in LAMMPS, 6 cells to a run: 98 s on 8 vCPUs (Intel Xeon).", "r²SCAN-D3 relaxation of the atoms in the DFT code, 6 cells to a run: 756 s on 16 vCPUs (Intel Xeon).", "HSE06 single point, 6 cells to a run: 232 s on 16 vCPUs (AMD EPYC).", "r²SCAN-D3 single point, 6 cells to a run: 85 s on 16 vCPUs (AMD EPYC)."]}